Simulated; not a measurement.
{"formula": "Ga2Al2Sb2O9", "space_group": "Pbam", "property": "band gap", "method": {"name": "HSE06, without phonons or spin–orbit coupling, but for the values that name the coupling", "program": "dft", "known_error": "In our tests on 31 oxides and halides of Zn, Cd, Ga, In, Ge, Sn or Sb, HSE06's gap was nearly always narrower than the measured one, by 0.55 eV on average."}, "notes": ["The change that spin–orbit coupling makes to the gap is from HSE06 made self-consistent with it.", "Coordinates of k are in the reciprocal axes of the conventional cell."], "values": {"band_gap_eV": 3.97, "gap_type": "indirect", "valence_top_at": "Γ", "conduction_bottom_at": "zone-boundary point k = (0, 0, 0.5)", "least_direct_gap_eV": 4.11, "least_direct_gap_at": "zone-boundary point k = (0, 0, 0.5)", "band_gap_with_spin_orbit_eV": 3.96, "least_direct_gap_with_spin_orbit_eV": 4.1}, "structure": {"cell": {"a": 7.917, "b": 8.019, "c": 5.738}, "sites": [["Ga", "4g", 0.155, 0.3372, 0], ["Al", "4e", 0, 0, 0.2419], ["Sb", "4h", 0.1801, 0.6673, 0.5], ["O", "2c", 0, 0.5, 0], ["O", "4g", 0.1234, 0.904, 0], ["O", "4h", 0.1365, 0.919, 0.5], ["O", "8i", 0.1399, 0.1956, 0.2581]], "relaxed_in": "r²SCAN", "starting_structure": "a guess, made by putting other elements into another crystal's structure, and relaxing or resizing it with learned potentials"}, "ground_state": {"method": "r²SCAN", "program": "dft", "energy_above_hull_meV_per_atom": 0, "band_gap_eV": 3.22, "band_gap_with_spin_orbit_eV": 3.21, "magnetic_order": "none"}, "run_times": {"this_property": ["HSE06 single point with band energies, 2 runs (30 atoms, bands at 1 k-point): 28 s (12 k-points) and 34 s (16 k-points) on 16 vCPUs (AMD EPYC).", "HSE06+SOC single point with band energies (30 atoms, 12 k-points, bands at 1 k-point): 2.2 min on 32 vCPUs (AMD EPYC).", "Together these used 87 vCPU-minutes."]}}